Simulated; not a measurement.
{"formula": "Rb2LiCmCl6", "space_group": "Fm-3m", "property": "Bader charges", "method": {"name": "r²SCAN+rVV10, with Bader's analysis of the density", "program": "our DFT code", "known_error": "In our tests on over 100 crystals, our DFT code's and VASP's mean charges of an element differed by 0.01 e in the median, and by about 0.3 e at most, in perchlorates, where our DFT code's match a calculation with all the electrons."}, "notes": ["A Bader charge is not an oxidation state: in a salt it's usually smaller, and in an alloy it also counts how the atoms share the space.", "Our own script averages the atoms' charges, and gives any maximum of the density on a bond between two like atoms of a non-metal or metalloid to those atoms.", "The values leave out spin–orbit coupling.", "The remaining notes are on the crystal's structure and ground state.", "Nearly all the compounds of Cm from which the hull is built are copies of like elements' compounds, so a missing competing phase is likelier than usual.", "The gap of a halide in r²SCAN+rVV10 is typically 25 to 35% too narrow, by our tests.", "With spin–orbit coupling a gap in r²SCAN+rVV10 is usually too narrow, so it needn't be nearer the real one than the gap without.", "r²SCAN+rVV10 can choose the wrong magnetic order, or give one to a crystal that really has none."], "caution": "The crystal's structure or ground state is in some doubt; see the notes after the results.", "structure": {"cell": {"a": 10.364}, "sites": [["Rb", "8c", 0.25, 0.25, 0.25], ["Li", "4a", 0, 0, 0], ["Cm", "4b", 0.5, 0.5, 0.5], ["Cl", "24e", 0.2423, 0, 0]], "relaxed_in": "r²SCAN+rVV10", "starting_structure": "a guess, made by putting other elements into another crystal's structure, with its cell estimated from like compounds, by learned potentials and a fit to DFT's volumes"}, "values": {"mean_charges_e": {"Rb": 0.89, "Li": 0.91, "Cm": 2.02, "Cl": -0.79}, "mean_basin_volumes_Å3": {"Rb": 29.6, "Li": 3.5, "Cm": 18.4, "Cl": 32.9}}, "ground_state": {"method": "r²SCAN+rVV10", "program": "our DFT code", "energy_above_hull_meV_per_atom": 33, "magnetic_order": "ferromagnetic", "kind_of_order_is_decided_in_this_method": false}, "notes_on_the_results": {"notes": ["The remaining notes are on the crystal's structure and ground state.", "The magnetic order is undecided, since the lowest states are too close to rank with confidence. The spins lie 7.3 Å or more apart and hardly couple, so they would be paramagnetic at all but the lowest temperatures."]}, "run_times": {"this_property": ["Our DFT code, r²SCAN+rVV10 single point with Bader charges (10 atoms, 6×6×6 k-mesh, spin-polarised): 43 s on 4 vCPUs (Intel Xeon)."]}}